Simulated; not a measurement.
{"material": "Cmc2₁ ZrGeTe₄(010) on Pnma SrTa₂O₆(001)", "family": "junctions of semiconductors and insulators", "design": {"substrate": "SrTa2O6", "film": "ZrGeTe4", "fit": 1}, "method": "One abrupt interface between two stoichiometric slabs in vacuum, at 0 K, with the film strained to the substrate. Indices are on the axes of each space group's standard setting. Each crystal was relaxed beforehand in r²SCAN+rVV10 in VASP. The learned potential PET-MAD ranked its faces and endings, and with D3 chose the arrangement, and but for magnetic metals and some other magnets set the film's thinning and inner displacements and each slab's far face, which DFT holds as they are. r²SCAN+rVV10 in our DFT code (PAW, 480 eV, dipole correction) relaxed up to 6 Å on each side of the interface, and the same atoms of each slab alone, for up to three pairs of endings. The values are those of the pair with the highest work of separation less the cost of its two cuts, which is the potential's less what the bare slabs gain in DFT. Band edges are those of the unstrained bulk crystals in HSE06, plus any spin–orbit shift from r²SCAN in VASP, lined up by the atoms' potentials in each slab's middle, and followed to the interface along any field there.", "check_against_measurements": {"summary": "The valence offsets were compared with published measurements on 103 pairs, whatever face was measured, and the conduction offsets on 40, many of them derived from measured gaps. They were 0.91 and 0.93 eV off (root mean square). Half of the valence offsets were within 0.38 eV, but 19 missed by over 1 eV, and the worst by 3.9 eV. Sorted afterwards, those with a face that is said to be made neutral by a partly filled plane, or with a warning of a field, did no better than predicting no change, and those with a gap of over 6 eV were about 1.2 eV off. The work and the dipole are unchecked. About a fifth of the library was added after this comparison: most of its magnets, ordered alloys and semimetals, every crystal of over 24 atoms, and those with Pr, Nd or a noble gas.", "properties": {"valence offset": {"bar": "missed, with a mean error in a change of 0.92 eV, against a bar of 0.35 and 1.76 for predicting no change", "least_change_taken_as_resolved": "0.95 eV"}, "conduction offset": {"bar": "missed, with a mean error in a change of 0.70 eV, against a bar of 0.35 and 1.42 for predicting no change", "least_change_taken_as_resolved": "0.95 eV"}}}, "known_limit": "Our DFT code often warns that a k-mesh, which is shifted off Γ, lacks the crystal's symmetry. For 107 bulk crystals with that warning, the HSE06 gaps were within 0.1 eV of VASP's. Its effect on the slabs is untested.", "warnings": ["Spin–orbit coupling may close or invert ZrGeTe₄'s gap, which these edges don't allow for, so they may be out by a few tenths of an eV.", "Only those faces of SrTa₂O₆ that have small cells were tried, so it may have one of lower energy.", "Nothing tests how far the two crystals would react in time, or whether this interface could be grown. Other faces, endings or oxygen contents can give very different values."], "substrate": {"formula": "SrTa2O6", "space_group": "Pnma", "lattice_lengths_A": [11.004, 7.622, 5.608], "face": "(001)", "cells_in_the_ending": 1, "outer_planes_before_relaxing": "O₂, O₃ at 0.4 Å, SrTa₂O at 1.0 Å, SrTa₂O at 1.4 Å", "on_the_relaxed_bare_face": "each element's outermost atom lies at a depth of 0.0 Å for O, 1.0 Å for Ta and 1.1 Å for Sr", "hse06_gap_eV": 4.8, "r2scan_rvv10_gap_without_spin_orbit_coupling_eV": 3.81, "spin_orbit_coupling_included": true, "bare_ionisation_energy_eV": 7.7, "bare_electron_affinity_eV": 2.9}, "film": {"formula": "ZrGeTe4", "space_group": "Cmc2_1", "lattice_lengths_A": [3.995, 16.255, 11.091], "face": "(010)", "cells_in_the_ending": 1, "outer_planes_before_relaxing": "Te, Te at 1.3 Å, Te at 1.7 Å, Zr at 2.2 Å", "on_the_relaxed_bare_face": "each element's outermost atom lies at a depth of 0.0 Å for Te, 2.2 Å for Zr and 3.4 Å for Ge", "note": "The lattice lengths are the unstrained crystal's, and the bare levels the strained film's.", "hse06_gap_eV": 0.64, "r2scan_rvv10_gap_without_spin_orbit_coupling_eV": 0.45, "spin_orbit_coupling_included": true, "bare_ionisation_energy_eV": 4.66, "bare_electron_affinity_eV": 4.02}, "fit": "2 cells of ZrGeTe₄(010) on 1 of SrTa₂O₆(001), with [100] along [010], in 83.9 Å² and 198 atoms; the film is strained by −0.8% and −4.6% in the plane and +2.7% along its normal", "values": {"valence_offset_eV": 2.78, "conduction_offset_eV": -1.39, "work_of_separation_J_per_m2": 0.39, "shortest_distance_across_A": 2.75, "interface_dipole_eV": -0.27, "alignment": "straddling (type I), with the lower conduction edge in ZrGeTe₄ and the higher valence edge in ZrGeTe₄"}, "standard_errors": {}, "definitions": {"valence_offset_eV": "The film's valence edge less the substrate's.", "conduction_offset_eV": "The film's conduction edge less the substrate's.", "work_of_separation_J_per_m2": "The energy to part the interface into two relaxed slabs, with the film still strained.", "shortest_distance_across_A": "The shortest distance between an atom of the substrate and one of the film.", "interface_dipole_eV": "How far joining raises the film's levels against the substrate's, from where a common vacuum level puts them."}, "search": ["the learned potential PET-MAD, with D3's dispersion, relaxed 32 placings, and has a work of separation of 0.47 J/m² for this one", "SrTa₂O₆ ends, before relaxing and in one cell of its face, in O₂, O₃ at 0.4 Å, SrTa₂O at 1.0 Å, SrTa₂O at 1.4 Å", "ZrGeTe₄ ends, before relaxing and in one cell of its face, in Te, Te at 1.3 Å, Te at 1.7 Å, Zr at 2.2 Å"], "other_endings": [], "bonding": "shortest distance across 2.75 Å (Te–O, the film's atom first); contacts within 1.17 times their covalent radii and 0.7 Å of both atoms' shortest: Te–Sr 4.8 per nm² at 3.30–3.40 Å", "structure": {"cell_A": [[7.622, 0.0, 0.0], [0.0, 11.004, 0.0], [0.0, 0.0, 57.6]], "symbols": "O O O O O Sr Ta Ta O O Ta Ta Sr O O O O O O O O O O Sr Ta Ta O O Ta Ta Sr O O O O O O O O O O Sr Ta Ta O O Ta Ta Sr O O O O O O O O O O Sr Ta Ta O O Ta Ta Sr O O O O O O O O O O Sr Ta Ta O O Ta Ta Sr O O O O O O O O O O Sr Ta Ta O O Ta Ta Sr O O O O O O O O O O Sr Ta Ta O O Ta Ta Sr O O O O O Te Te Te Zr Te Ge Ge Te Zr Te Te Te Te Te Te Zr Te Ge Ge Te Zr Te Te Te Te Te Te Zr Te Ge Ge Te Zr Te Te Te Te Te Te Zr Te Ge Ge Te Zr Te Te Te Te Te Te Zr Te Ge Ge Te Zr Te Te Te Te Te Te Zr Te Ge Ge Te Zr Te Te Te", "substrate_atoms": 126, "positions_from_the_learned_potential_A": [[7.49, 0.22, 6.54], [3.93, 0.22, 6.54], [1.91, 9.26, 6.85], [3.98, 3.35, 6.99], [7.45, 3.35, 6.99], [1.91, 5.9, 7.7], [0.06, 9.56, 7.51], [3.75, 9.56, 7.51], [1.9, 1.53, 7.88], [5.72, 9.22, 7.38], [7.61, 1.73, 7.77], [3.83, 1.73, 7.77], [5.72, 4.84, 7.98], [3.55, 7.7, 8.33], [0.26, 7.7, 8.33], [5.71, 1.45, 8.34], [0.22, 10.49, 9.05], [3.59, 10.49, 9.05], [0.26, 5.18, 9.24], [3.55, 5.18, 9.24], [5.72, 6.85, 9.69], [3.57, 2.3, 9.74], [0.24, 2.3, 9.74], [5.72, 10.75, 10.31], [7.58, 7.1, 10.22], [3.86, 7.09, 10.22], [5.72, 3.94, 10.34], [1.91, 7.1, 10.51], [0.03, 3.92, 10.7], [3.78, 3.92, 10.7], [1.9, 0.52, 10.62], [4.2, 8.65, 11.26], [7.24, 8.65, 11.26], [1.91, 4.04, 11.27], [7.39, 5.79, 11.68], [4.05, 5.79, 11.68], [7.36, 0.27, 12.06], [4.08, 0.27, 12.06], [1.91, 9.58, 12.49], [4.19, 3.16, 12.5], [7.24, 3.16, 12.5], [1.91, 5.94, 13.07], [0.03, 9.44, 13.07], [3.78, 9.44, 13.07], [1.91, 1.62, 13.1], [5.72, 9.39, 13.46], [7.59, 1.57, 13.49], [3.84, 1.57, 13.49], [5.72, 5.07, 13.5], [3.43, 7.84, 14.06], [0.38, 7.84, 14.06], [5.72, 1.43, 14.07], [0.26, 10.74, 14.51], [3.55, 10.74, 14.51], [0.26, 5.24, 14.86], [3.55, 5.24, 14.86], [5.72, 6.93, 15.3], [3.43, 2.34, 15.3], [0.38, 2.34, 15.3], [5.72, 10.57, 15.87], [7.59, 7.07, 15.87], [3.84, 7.07, 15.87], [5.72, 3.89, 15.9], [1.91, 7.12, 16.27], [0.03, 3.93, 16.3], [3.78, 3.93, 16.3], [1.91, 0.44, 16.3], [4.19, 8.66, 16.87], [7.24, 8.66, 16.87], [1.91, 4.07, 16.87], [7.36, 5.77, 17.31], [4.08, 5.77, 17.31], [7.36, 0.27, 17.67], [4.08, 0.27, 17.67], [1.91, 9.58, 18.1], [4.19, 3.16, 18.11], [7.24, 3.16, 18.11], [1.91, 5.94, 18.68], [0.03, 9.44, 18.68], [3.78, 9.44, 18.68], [1.91, 1.62, 18.71], [5.72, 9.39, 19.07], [7.59, 1.57, 19.1], [3.84, 1.57, 19.1], [5.72, 5.07, 19.1], [3.43, 7.84, 19.67], [0.38, 7.84, 19.67], [5.72, 1.43, 19.68], [0.26, 10.74, 20.11], [3.55, 10.74, 20.11], [0.23, 5.23, 20.46], [3.58, 5.23, 20.46], [5.72, 6.98, 20.91], [3.41, 2.33, 20.91], [0.4, 2.33, 20.91], [5.72, 10.5, 21.56], [7.59, 7.11, 21.49], [3.85, 7.1, 21.49], [5.72, 3.92, 21.67], [1.91, 7.08, 21.83], [0.07, 3.92, 21.9], [3.75, 3.92, 21.89], [1.91, 0.28, 21.87], [4.06, 8.71, 22.47], [7.38, 8.71, 22.47], [1.91, 4.18, 22.44], [7.37, 5.81, 22.93], [4.07, 5.81, 22.93], [7.42, 0.46, 23.23], [4.02, 0.46, 23.23], [1.91, 9.66, 23.84], [4.01, 3.2, 23.74], [7.42, 3.2, 23.74], [1.91, 6.15, 24.17], [0.03, 9.37, 24.43], [3.79, 9.37, 24.43], [1.91, 1.79, 24.87], [5.72, 9.47, 24.37], [7.58, 1.47, 24.74], [3.85, 1.47, 24.74], [5.72, 4.78, 24.4], [3.51, 7.79, 25.28], [0.3, 7.79, 25.28], [5.72, 1.82, 25.32], [0.11, 10.81, 25.73], [3.7, 10.81, 25.73], [1.91, 0.01, 51.06], [1.91, 8.57, 49.79], [7.62, 2.71, 49.42], [0.0, 10.65, 48.88], [7.62, 6.03, 47.73], [1.9, 3.08, 47.62], [7.62, 8.58, 46.92], [1.91, 0.52, 46.8], [1.9, 5.16, 45.66], [1.9, 8.18, 45.13], [7.62, 3.07, 44.77], [7.62, 5.47, 43.42], [7.62, 10.97, 42.8], [7.62, 8.58, 41.45], [5.72, 2.67, 41.09], [1.91, 10.66, 40.56], [5.71, 5.99, 39.4], [7.62, 3.04, 39.27], [5.71, 8.55, 38.59], [7.62, 0.48, 38.47], [7.62, 5.16, 37.31], [7.62, 8.18, 36.78], [1.9, 3.07, 36.42], [1.9, 5.47, 35.07], [1.91, 10.97, 34.45], [1.9, 8.58, 33.1], [0.0, 2.67, 32.74], [7.62, 10.66, 32.23], [7.62, 6.02, 31.11], [1.9, 3.05, 30.95], [7.62, 8.58, 30.25], [1.9, 0.5, 30.14], [1.91, 5.16, 29.07], [1.91, 8.23, 28.46], [0.02, 3.08, 28.07], [0.03, 5.59, 26.92], [5.72, 0.01, 51.06], [5.72, 8.57, 49.79], [3.81, 2.71, 49.42], [3.81, 10.65, 48.88], [3.81, 6.03, 47.73], [5.71, 3.08, 47.62], [3.81, 8.58, 46.92], [5.72, 0.52, 46.8], [5.71, 5.16, 45.66], [5.71, 8.18, 45.13], [3.81, 3.07, 44.77], [3.81, 5.47, 43.42], [3.81, 10.97, 42.8], [3.81, 8.58, 41.45], [1.91, 2.67, 41.09], [5.72, 10.66, 40.56], [1.9, 5.99, 39.4], [3.81, 3.04, 39.27], [1.9, 8.55, 38.59], [3.81, 0.48, 38.47], [3.81, 5.16, 37.31], [3.81, 8.18, 36.78], [5.71, 3.07, 36.42], [5.71, 5.47, 35.07], [5.72, 10.97, 34.45], [5.71, 8.58, 33.1], [3.81, 2.67, 32.74], [3.81, 10.66, 32.23], [3.82, 6.02, 31.11], [5.72, 3.06, 30.95], [3.81, 8.58, 30.25], [5.71, 0.51, 30.14], [5.72, 5.15, 29.05], [5.72, 8.22, 28.44], [3.81, 3.08, 28.07], [3.79, 5.6, 26.92]], "relaxed_positions_A": [[7.49, 0.22, 6.54], [3.93, 0.22, 6.54], [1.91, 9.26, 6.85], [3.98, 3.35, 6.99], [7.45, 3.35, 6.99], [1.91, 5.9, 7.7], [0.06, 9.56, 7.51], [3.75, 9.56, 7.51], [1.9, 1.53, 7.88], [5.72, 9.22, 7.38], [7.61, 1.73, 7.77], [3.83, 1.73, 7.77], [5.72, 4.84, 7.98], [3.55, 7.7, 8.33], [0.26, 7.7, 8.33], [5.71, 1.45, 8.34], [0.22, 10.49, 9.05], [3.59, 10.49, 9.05], [0.26, 5.18, 9.24], [3.55, 5.18, 9.24], [5.72, 6.85, 9.69], [3.57, 2.3, 9.74], [0.24, 2.3, 9.74], [5.72, 10.75, 10.31], [7.58, 7.1, 10.22], [3.86, 7.09, 10.22], [5.72, 3.94, 10.34], [1.91, 7.1, 10.51], [0.03, 3.92, 10.7], [3.78, 3.92, 10.7], [1.9, 0.52, 10.62], [4.2, 8.65, 11.26], [7.24, 8.65, 11.26], [1.91, 4.04, 11.27], [7.39, 5.79, 11.68], [4.05, 5.79, 11.68], [7.36, 0.27, 12.06], [4.08, 0.27, 12.06], [1.91, 9.58, 12.49], [4.19, 3.16, 12.5], [7.24, 3.16, 12.5], [1.91, 5.94, 13.07], [0.03, 9.44, 13.07], [3.78, 9.44, 13.07], [1.91, 1.62, 13.1], [5.72, 9.39, 13.46], [7.59, 1.57, 13.49], [3.84, 1.57, 13.49], [5.72, 5.07, 13.5], [3.43, 7.84, 14.06], [0.38, 7.84, 14.06], [5.72, 1.43, 14.07], [0.26, 10.74, 14.51], [3.55, 10.74, 14.51], [0.26, 5.24, 14.86], [3.55, 5.24, 14.86], [5.72, 6.93, 15.3], [3.43, 2.34, 15.3], [0.38, 2.34, 15.3], [5.72, 10.57, 15.87], [7.59, 7.07, 15.87], [3.84, 7.07, 15.87], [5.72, 3.89, 15.9], [1.91, 7.12, 16.27], [0.03, 3.93, 16.3], [3.78, 3.93, 16.3], [1.91, 0.44, 16.3], [4.19, 8.66, 16.87], [7.24, 8.66, 16.87], [1.91, 4.07, 16.87], [7.36, 5.77, 17.31], [4.08, 5.77, 17.31], [7.36, 0.27, 17.67], [4.08, 0.27, 17.67], [1.91, 9.58, 18.1], [4.19, 3.16, 18.11], [7.24, 3.16, 18.11], [1.91, 5.94, 18.68], [0.03, 9.44, 18.68], [3.78, 9.44, 18.68], [1.91, 1.62, 18.71], [5.72, 9.39, 19.07], [7.59, 1.57, 19.1], [3.84, 1.57, 19.1], [5.72, 5.07, 19.1], [3.43, 7.84, 19.67], [0.38, 7.84, 19.67], [5.72, 1.43, 19.68], [0.26, 10.74, 20.11], [3.55, 10.74, 20.11], [0.23, 5.23, 20.47], [3.58, 5.23, 20.47], [5.72, 6.98, 20.92], [3.41, 2.33, 20.91], [0.4, 2.33, 20.91], [5.72, 10.52, 21.55], [7.59, 7.1, 21.49], [3.85, 7.1, 21.49], [5.72, 3.89, 21.65], [1.91, 7.09, 21.84], [0.06, 3.92, 21.9], [3.75, 3.92, 21.9], [1.91, 0.29, 21.87], [4.07, 8.7, 22.47], [7.37, 8.7, 22.47], [1.91, 4.16, 22.45], [7.36, 5.8, 22.92], [4.07, 5.8, 22.92], [7.42, 0.45, 23.22], [4.02, 0.45, 23.22], [1.91, 9.64, 23.83], [4.03, 3.19, 23.74], [7.4, 3.19, 23.74], [1.91, 6.14, 24.16], [0.03, 9.35, 24.43], [3.78, 9.35, 24.43], [1.91, 1.79, 24.88], [5.72, 9.45, 24.38], [7.57, 1.46, 24.74], [3.86, 1.46, 24.74], [5.72, 4.81, 24.41], [3.51, 7.77, 25.28], [0.3, 7.77, 25.28], [5.72, 1.81, 25.34], [0.12, 10.8, 25.72], [3.69, 10.8, 25.72], [1.91, 0.08, 51.17], [1.91, 8.64, 49.9], [7.62, 2.78, 49.53], [0.0, 10.72, 48.98], [7.62, 6.1, 47.84], [1.9, 3.15, 47.73], [7.62, 8.65, 47.03], [1.91, 0.59, 46.91], [1.9, 5.23, 45.76], [1.9, 8.25, 45.24], [7.62, 3.14, 44.88], [7.62, 5.54, 43.53], [7.62, 11.04, 42.91], [7.62, 8.65, 41.56], [5.72, 2.74, 41.2], [1.91, 10.73, 40.67], [5.71, 6.06, 39.51], [7.62, 3.11, 39.38], [5.71, 8.62, 38.7], [7.62, 0.55, 38.58], [7.62, 5.23, 37.42], [7.62, 8.25, 36.89], [1.9, 3.14, 36.53], [1.9, 5.54, 35.18], [1.91, 11.04, 34.56], [1.9, 8.65, 33.21], [0.0, 2.74, 32.85], [7.62, 10.72, 32.32], [7.62, 6.08, 31.18], [1.91, 3.11, 31.05], [7.62, 8.64, 30.33], [1.91, 0.56, 30.23], [1.91, 5.21, 29.15], [1.91, 8.3, 28.52], [0.01, 3.13, 28.18], [0.03, 5.62, 26.95], [5.72, 0.08, 51.17], [5.72, 8.64, 49.9], [3.81, 2.78, 49.53], [3.82, 10.72, 48.98], [3.81, 6.1, 47.84], [5.71, 3.15, 47.73], [3.81, 8.65, 47.03], [5.72, 0.59, 46.91], [5.72, 5.23, 45.76], [5.72, 8.25, 45.24], [3.81, 3.14, 44.88], [3.81, 5.54, 43.53], [3.81, 11.04, 42.91], [3.81, 8.65, 41.56], [1.91, 2.74, 41.2], [5.72, 10.73, 40.67], [1.9, 6.06, 39.51], [3.81, 3.11, 39.38], [1.9, 8.62, 38.7], [3.81, 0.55, 38.58], [3.81, 5.23, 37.42], [3.81, 8.25, 36.89], [5.71, 3.14, 36.53], [5.72, 5.54, 35.18], [5.72, 11.04, 34.56], [5.72, 8.65, 33.21], [3.81, 2.74, 32.85], [3.81, 10.72, 32.32], [3.82, 6.08, 31.18], [5.72, 3.11, 31.04], [3.81, 8.64, 30.33], [5.72, 0.56, 30.23], [5.72, 5.21, 29.12], [5.72, 8.3, 28.51], [3.81, 3.13, 28.18], [3.78, 5.62, 26.95]], "largest_force_eV_per_A": 0.101}, "run_times": ["structure search with the learned potential PET-MAD and D3 (198 atoms): 584 s on 16 vCPUs (AMD EPYC).", "r²SCAN+rVV10 potentials and edges of a bulk crystal in our DFT code, 2 runs (12 to 36 atoms): 10 to 12 s each on 16 vCPUs (AMD EPYC).", "HSE06 band edges of a bulk crystal in our DFT code (36 atoms): 20 s on 60 vCPUs (AMD EPYC).", "HSE06 band edges of a bulk crystal in our DFT code (12 atoms): 29 s on 16 vCPUs (AMD EPYC).", "r²SCAN+rVV10 relaxation of a slab in our DFT code, 3 runs (72 to 198 atoms): 69 to 1,316 s each on 16 vCPUs (AMD EPYC, Intel Xeon).", "r²SCAN+rVV10 single point of a slab in our DFT code, 3 runs (72 to 198 atoms): 92 to 609 s each on 16 vCPUs (AMD EPYC, Intel Xeon)."]}